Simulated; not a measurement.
{"formula": "Ba3InRh2O9", "space_group": "P6_3/mmc", "property": "effective masses", "method": {"name": "r²SCAN without spin–orbit coupling or phonons, as the bare bands' conductivity masses, averaged over each edge's carriers at 300 K", "program": "The DFT code and BoltzTraP2 26.3.1"}, "notes": ["A carrier's mass is the harmonic mean over directions.", "The distance to the next band is the least at one k-point, among the states within 0.1 eV of the edge.", "The masses are averaged over magnetic domains.", "Spin–orbit coupling on its heavy atoms can change the masses markedly.", "The moments are held in their order, which a real crystal may have lost at 300 K. Another order, even of nearly the same energy, can halve or double a heavy mass.", "The remaining notes are on the crystal's structure and ground state.", "r²SCAN can choose the wrong magnetic order, or give one to a crystal that really has none."], "caution": "Some of these results are doubtful; see the notes after them.", "structure": {"cell": {"a": 5.82, "c": 14.424}, "sites": [["Ba", "2b", 0, 0, 0.25], ["Ba", "4f", "1/3", "2/3", 0.0871], ["In", "2a", 0, 0, 0], ["Rh", "4f", "1/3", "2/3", 0.6604], ["O", "6h", 0.5156, 0.0312, 0.25], ["O", "12k", 0.1723, 0.3446, 0.5847]], "relaxed_in": "r²SCAN", "starting_structure": "a guess, made by putting other elements into another crystal's structure, and relaxing or resizing it with learned potentials"}, "values": {"electron_mass_mₑ": 5.1, "electron_masses_by_direction_mₑ": {"in the ab plane": 5.2, "along c": 4.9}, "electron_density_of_states_mass_mₑ": 9.0, "effective_density_of_conduction_states_at_300_K_per_cm3": 6.8e+20, "distance_to_the_next_conduction_band_of_its_spin_eV": 0.0, "hole_mass_mₑ": 4.4, "hole_masses_by_direction_mₑ": {"in the ab plane": 9.2, "along c": 2.1}, "hole_density_of_states_mass_mₑ": 8.8, "effective_density_of_valence_states_at_300_K_per_cm3": 6.5e+20, "distance_to_the_next_valence_band_of_its_spin_eV": 0.0}, "ground_state": {"method": "r²SCAN", "program": "dft", "energy_above_hull_meV_per_atom": 0, "magnetic_order": "antiferromagnetic"}, "notes_on_the_results": {"notes": ["Two bands of one spin meet at the conduction bottom, to within 5 meV.", "Two bands of one spin meet at the valence top, to within 5 meV.", "The gap of these bands, 0.17 eV, is well under HSE06's, 0.66, but HSE06 can overstate the gaps of such compounds, so either may be the nearer.", "The real crystal may be a metal, without these band edges.", "The magnetic cell is twice as large as the crystal's primitive cell. That folds the bands, so the next band can be the same one, brought from another wavevector.", "The remaining notes are on the crystal's structure and ground state.", "Without a U, the gap in r²SCAN of a compound with moments on an open d shell can be several times too narrow.", "The ground state leaves out spin–orbit coupling, which is strong on Rh, and can change or remove the moments, and with them the order and any gap."], "on_the_method": {"known_error": "We have no test on magnets or on bands as narrow as its electrons' and holes', whose masses depend strongly on the functional, and whose real carriers often hop as small polarons."}}, "run_times": {"this_property": ["r²SCAN single point with band energies, 10 runs (60 atoms, 200 k-points, spin-polarised): from 2.6 min (bands at 1 k-point) to 11 min (bands at 160 k-points) on 16 vCPUs, summing to 57 min.", "BoltzTraP2, band interpolation and Boltzmann transport (60 atoms, 32 bands, 366 irreducible k-points): 11 s on 4 vCPUs (AMD EPYC).", "Together these used 15 vCPU-hours."]}}